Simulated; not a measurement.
{"material": "Pm-3m VIr₃(110) on R3m GeTe(11-20)", "family": "metals on semiconductors and insulators", "design": {"substrate": "GeTe", "film": "VIr3", "fit": 1}, "method": "One abrupt interface between two stoichiometric slabs in vacuum, at 0 K, with the film strained to the substrate. Indices are on the axes of each space group's standard setting. Each crystal was relaxed beforehand in r²SCAN+rVV10 in VASP. The learned potential PET-MAD ranked its faces and endings, and with D3 chose the arrangement, and but for magnetic metals and some other magnets set the film's thinning and inner displacements and each slab's far face, which DFT holds as they are. r²SCAN+rVV10 in our DFT code (PAW, 480 eV, dipole correction) relaxed up to 6 Å on each side of the interface, and the same atoms of each slab alone, for up to three pairs of endings. The values are those of the pair with the highest work of separation less the cost of its two cuts, which is the potential's less what the bare slabs gain in DFT. Band edges are those of the unstrained bulk crystals in HSE06, plus any spin–orbit shift, lined up by the atoms' potentials in each slab's middle, and followed to the interface along any field there. The spin–orbit shifts of GeTe are HSE06's own, on that build. They're how far the whole zone's edges move, against the mean potential, when the coupling is turned on.", "check_against_measurements": {"summary": "The barriers were compared with published measurements on 249 pairs, whatever face was measured and with a pair's two barriers related by its measured gap, and were 0.45 eV off for electrons and 0.53 for holes (root mean square), with the largest misses on wide gaps. Their differences between two substrates under one metal beat predicting none, though for electrons only narrowly without the gaps of over 5 eV, but those between two metals on one substrate didn't: they were 0.44 eV off against 0.38, though 70% of those measured at 0.2 eV or more had the right sign. The works were compared with those of 62 pairs, mostly from liquid drops on ceramics or glass and then raised by 28% (the median by which the solid metals' calculated surface energies exceed their liquids' measured surface tensions), and were 0.76 J/m² too high on average, most of all on nitrides, SiC and diamond, and their differences were worse than predicting none (1.04 against 0.54 J/m²). The dipole is unchecked. Where two metals' barriers were calculated to differ by 0.65 eV or more, the measured difference was typically a third of that, so a ranking of metals is the calculation's, and may not hold in real contacts. The 25 electron barriers that were calculated at 0.6 eV or less, with 1.5 eV or more for holes, were 0.5 eV too low on average. About a fifth of the library was added after this comparison: most of its magnets, ordered alloys and semimetals, every crystal of over 24 atoms, and those with Pr, Nd or a noble gas. Eleven electron barriers with those metals, seven of them Cr's, were then 0.77 eV off, or 0.43 without Cr on BN, which was 2.2 eV too low. Three more were stopped unfinished.", "properties": {"electron barrier": {"bar": "missed, with an error in a change of substrate of 0.63 eV, against a bar of 0.40 and 1.31 for predicting no change", "least_change_taken_as_resolved": "0.65 eV"}, "hole barrier": {"bar": "missed, with an error in a change of substrate of 0.80 eV, against a bar of 0.40 and 1.71 for predicting no change", "least_change_taken_as_resolved": "0.8 eV"}}, "failed": {"a barrier's change between two metals on one substrate": "an error of 0.44 eV, against a bar of 0.40 and 0.38 for predicting no change", "work of separation": "an error in a change of 1.04 J/m², against a bar of 0.45 and 0.54 for predicting no change"}}, "known_limit": "Against measurements of liquid metals on crystals with a gap, this method's works of separation did worse than predicting no change. They are those of ideal, clean faces, and can be many times the measured ones, above all on diamond, SiC and nitrides. Our DFT code often warns that a k-mesh, which is shifted off Γ, lacks the crystal's symmetry. For 107 bulk crystals with that warning, the HSE06 gaps were within 0.1 eV of VASP's. Its effect on the slabs is untested.", "warnings": ["Nothing tests how far the two crystals would react in time, or whether this interface could be grown. Other faces, endings or oxygen contents can give very different values."], "caution": "Some of these results are doubtful; see the notes after them.", "substrate": {"formula": "GeTe", "space_group": "R3m", "lattice_lengths_A": [4.177, 4.177, 10.751], "face": "(11-20)", "cells_in_the_ending": 1, "outer_planes_before_relaxing": "GeTe, GeTe at 2.1 Å", "on_the_relaxed_bare_face": "each element's outermost atom lies at a depth of 0.0 Å for Te and 0.2 Å for Ge", "hse06_gap_eV": 0.6, "r2scan_rvv10_gap_without_spin_orbit_coupling_eV": 0.55, "spin_orbit_coupling_included": true, "bare_ionisation_energy_eV": 4.65, "bare_electron_affinity_eV": 4.05}, "film": {"formula": "VIr3", "space_group": "Pm-3m", "lattice_lengths_A": [3.8, 3.8, 3.8], "face": "(110)", "cells_in_the_ending": 1, "outer_planes_before_relaxing": "Ir₂, VIr at 1.3 Å, Ir₂ at 2.7 Å", "on_the_relaxed_bare_face": "each element's outermost atom lies at a depth of 0.0 Å for Ir and 1.2 Å for V", "note": "The lattice lengths are the unstrained crystal's, and the bare levels the strained film's.", "bare_work_function_eV": 4.89}, "fit": "4 cells of VIr₃(110) on 3 of GeTe(11-20), with [001] along [1-102], in 77.8 Å² and 146 atoms; the film is strained by +0.0% and −4.8% in the plane and +1.0% along its normal", "values": {"electron_barrier_eV": 0.76, "hole_barrier_eV": -0.16, "work_of_separation_J_per_m2": 3.02, "shortest_distance_across_A": 2.47, "interface_dipole_eV": 0.08}, "standard_errors": {"electron_barrier_eV": 0.2, "hole_barrier_eV": 0.2, "interface_dipole_eV": 0.2}, "definitions": {"electron_barrier_eV": "The substrate's conduction edge less the Fermi level.", "hole_barrier_eV": "The Fermi level less the substrate's valence edge.", "work_of_separation_J_per_m2": "The energy to part the interface into two relaxed slabs, with the film still strained.", "shortest_distance_across_A": "The shortest distance between an atom of the substrate and one of the film.", "interface_dipole_eV": "How far joining raises the film's levels against the substrate's, from where a common vacuum level puts them.", "standard_errors": "Rough allowances for tied endings, a field in a slab, charge in r²SCAN's bands or a semimetal's gap on the k-mesh. They aren't statistical, and leave out the method's own error."}, "search": ["the learned potential PET-MAD, with D3's dispersion, relaxed 32 placings of 2 pairs of endings, and has a work of separation of 2.90 J/m² for this one", "GeTe ends, before relaxing and in one cell of its face, in GeTe, GeTe at 2.1 Å", "VIr₃ ends, before relaxing and in one cell of its face, in Ir₂, VIr at 1.3 Å, Ir₂ at 2.7 Å"], "other_endings": ["in the same DFT with VIr₃ ending in VIr, Ir₂ at 1.3 Å, VIr at 2.7 Å, which ranks 0.29 J/m² behind: electron barrier 0.45 eV, hole barrier 0.15 eV, dipole −0.09 eV and work of separation 2.71 J/m², with a bare work function of 4.41 eV for VIr₃ and Ir–Ge nearest across (its joined cell's furthest atom, of Ge, moved 2.31 Å; less sure, for a rearranged joined cell and the start of a reaction or of mixing)"], "bonding": "shortest distance across 2.47 Å (Ir–Ge, the film's atom first); contacts within 1.17 times their covalent radii and 0.7 Å of both atoms' shortest: Ir–Ge 15.4 per nm² at 2.47–2.98 Å, Ir–Te 12.9 per nm² at 2.61–2.87 Å, V–Ge 2.6 per nm² at 2.65–2.69 Å, V–Te 2.6 per nm² at 2.76–2.86 Å", "structure": {"cell_A": [[4.6, 6.002, 0.0], [-8.358, 6.002, 0.0], [0.0, 0.0, 50.4]], "symbols": "Ge Te Ge Te Ge Te Ge Te Ge Te Ge Te Ge Te Ge Te Ge Te Ge Te Ge Te Ge Te Ge Te Ge Te Ge Te Ge Te Ge Te Ge Te Ge Te Ge Te Ge Te Ge Te Ge Te Ge Te Ge Te Ge Te Ge Te Ge Te Ge Te Ge Te Ge Te Ge Te Ge Te V Ir Ir Ir V Ir Ir Ir V Ir Ir Ir V Ir Ir Ir V Ir Ir Ir V Ir Ir Ir V Ir Ir Ir V Ir Ir Ir V Ir Ir Ir V Ir Ir Ir V Ir Ir Ir V Ir Ir Ir V Ir Ir Ir V Ir Ir Ir V Ir Ir Ir V Ir Ir Ir V Ir Ir Ir V Ir Ir Ir V Ir Ir Ir V Ir Ir Ir", "substrate_atoms": 66, "positions_from_the_learned_potential_A": [[-4.34, 6.07, 7.95], [0.07, 8.76, 7.68], [-1.96, 8.94, 9.56], [-6.56, 5.78, 9.75], [-4.13, 6.08, 12.02], [0.1, 8.8, 11.94], [-1.76, 8.99, 14.01], [-6.51, 5.79, 14.01], [-4.06, 5.99, 16.1], [0.11, 8.8, 16.1], [-1.76, 8.99, 18.18], [-6.51, 5.79, 18.18], [-4.06, 5.99, 20.27], [0.11, 8.8, 20.27], [-1.76, 8.99, 22.36], [-6.51, 5.79, 22.36], [-4.28, 5.93, 24.74], [0.18, 8.81, 24.37], [-1.87, 9.04, 26.26], [-6.46, 5.8, 26.57], [-3.18, 5.71, 29.26], [-0.42, 8.63, 29.1], [4.3, 6.07, 7.95], [-4.25, 8.76, 7.68], [2.08, 2.94, 9.56], [2.08, 5.78, 9.75], [-0.09, 0.08, 12.02], [-4.22, 8.8, 11.94], [2.28, 2.99, 14.01], [2.13, 5.79, 14.01], [4.58, 5.99, 16.1], [-4.21, 8.8, 16.1], [2.28, 2.99, 18.18], [2.13, 5.79, 18.18], [4.58, 5.99, 20.27], [-4.21, 8.8, 20.27], [2.28, 2.99, 22.36], [2.13, 5.79, 22.36], [0.02, 0.04, 24.54], [-4.15, 8.79, 24.45], [2.07, 3.08, 26.22], [1.98, 5.85, 26.63], [3.74, 5.59, 29.42], [-3.83, 8.71, 28.35], [-0.02, 6.07, 7.95], [-0.21, 2.76, 7.68], [-2.24, 2.94, 9.56], [-2.24, 5.78, 9.75], [0.19, 6.08, 12.02], [-0.18, 2.79, 11.94], [-2.04, 2.99, 14.01], [-2.19, 5.79, 14.01], [0.26, 5.99, 16.1], [-0.17, 2.79, 16.1], [-2.04, 2.99, 18.18], [-2.19, 5.79, 18.18], [0.26, 5.99, 20.27], [-0.17, 2.79, 20.27], [-2.04, 2.99, 22.36], [-2.19, 5.79, 22.36], [0.18, 6.0, 24.46], [-0.2, 2.8, 24.56], [-1.54, 3.03, 28.5], [-2.32, 5.79, 26.65], [0.13, 5.18, 28.6], [1.45, 2.44, 29.21], [1.41, 2.59, 42.62], [-0.68, 4.09, 42.72], [-4.76, 9.34, 41.53], [1.51, 4.84, 41.52], [-0.68, 4.09, 40.1], [1.41, 2.59, 40.12], [1.51, 4.84, 38.75], [-4.76, 9.34, 38.75], [1.41, 2.59, 37.4], [-0.68, 4.09, 37.4], [-4.76, 9.34, 36.04], [1.51, 4.84, 36.04], [-0.68, 4.09, 34.64], [1.4, 2.59, 34.69], [1.51, 4.85, 33.35], [-4.76, 9.33, 33.37], [1.4, 2.58, 32.02], [-0.68, 4.1, 31.98], [-4.74, 9.38, 30.73], [1.53, 4.81, 30.62], [-2.77, 5.59, 42.62], [-4.86, 7.09, 42.72], [-0.58, 6.34, 41.53], [-2.67, 7.84, 41.52], [-4.86, 7.09, 40.1], [-2.77, 5.59, 40.12], [-2.67, 7.84, 38.75], [-0.58, 6.34, 38.75], [-2.77, 5.59, 37.4], [-4.86, 7.09, 37.4], [-0.58, 6.34, 36.04], [-2.67, 7.84, 36.04], [-4.86, 7.08, 34.66], [-2.77, 5.59, 34.69], [-2.67, 7.83, 33.33], [-0.57, 6.33, 33.34], [-2.77, 5.59, 31.96], [-4.86, 7.08, 32.01], [-0.56, 6.39, 30.62], [-2.7, 7.8, 30.58], [3.71, 5.59, 42.62], [1.62, 7.09, 42.72], [-7.06, 6.34, 41.53], [-0.79, 1.84, 41.52], [1.62, 7.09, 40.1], [3.71, 5.59, 40.12], [-0.79, 1.83, 38.75], [-7.06, 6.34, 38.75], [3.71, 5.59, 37.4], [1.62, 7.09, 37.4], [-7.06, 6.34, 36.04], [-0.79, 1.84, 36.04], [1.62, 7.09, 34.63], [3.7, 5.59, 34.7], [-0.8, 1.85, 33.34], [-7.05, 6.33, 33.37], [3.71, 5.6, 32.04], [1.62, 7.1, 31.95], [-7.08, 6.31, 30.72], [-0.8, 1.83, 30.6], [-0.47, 8.59, 42.62], [-2.56, 10.09, 42.72], [-2.88, 3.34, 41.53], [-4.97, 4.84, 41.52], [-2.56, 10.09, 40.1], [-0.47, 8.59, 40.12], [-4.97, 4.84, 38.75], [-2.88, 3.34, 38.75], [-0.47, 8.59, 37.4], [-2.56, 10.09, 37.4], [-2.88, 3.34, 36.04], [-4.97, 4.84, 36.04], [-2.56, 10.08, 34.66], [-0.47, 8.59, 34.69], [-4.97, 4.84, 33.36], [-2.87, 3.34, 33.33], [-0.48, 8.59, 32.0], [-2.57, 10.07, 32.03], [-2.82, 3.45, 30.54], [-5.02, 4.81, 30.67]], "relaxed_positions_A": [[-4.34, 6.07, 7.95], [0.07, 8.76, 7.68], [-1.96, 8.94, 9.56], [-6.56, 5.78, 9.75], [-4.13, 6.08, 12.02], [0.1, 8.8, 11.94], [-1.76, 8.99, 14.01], [-6.51, 5.79, 14.01], [-4.06, 5.99, 16.1], [0.11, 8.8, 16.1], [-1.76, 8.99, 18.18], [-6.51, 5.79, 18.18], [-4.06, 5.99, 20.27], [0.11, 8.8, 20.27], [-1.76, 8.99, 22.36], [-6.51, 5.79, 22.36], [-4.3, 5.94, 24.71], [0.19, 8.8, 24.34], [-1.86, 9.06, 26.24], [-6.49, 5.79, 26.51], [-3.17, 5.68, 29.26], [-0.37, 8.61, 29.12], [4.3, 6.07, 7.95], [-4.25, 8.76, 7.68], [2.08, 2.94, 9.56], [2.08, 5.78, 9.75], [-0.09, 0.08, 12.02], [-4.22, 8.8, 11.94], [2.28, 2.99, 14.01], [2.13, 5.79, 14.01], [4.58, 5.99, 16.1], [-4.21, 8.8, 16.1], [2.28, 2.99, 18.18], [2.13, 5.79, 18.18], [4.58, 5.99, 20.27], [-4.21, 8.8, 20.27], [2.28, 2.99, 22.36], [2.13, 5.79, 22.36], [0.01, 0.05, 24.47], [-4.16, 8.81, 24.45], [2.09, 3.06, 26.21], [1.95, 5.82, 26.62], [3.66, 5.61, 29.33], [-3.85, 8.69, 28.3], [-0.02, 6.07, 7.95], [-0.21, 2.76, 7.68], [-2.24, 2.94, 9.56], [-2.24, 5.78, 9.75], [0.19, 6.08, 12.02], [-0.18, 2.79, 11.94], [-2.04, 2.99, 14.01], [-2.19, 5.79, 14.01], [0.26, 5.99, 16.1], [-0.17, 2.79, 16.1], [-2.04, 2.99, 18.18], [-2.19, 5.79, 18.18], [0.26, 5.99, 20.27], [-0.17, 2.79, 20.27], [-2.04, 2.99, 22.36], [-2.19, 5.79, 22.36], [0.19, 5.99, 24.38], [-0.19, 2.81, 24.53], [-1.56, 3.01, 28.43], [-2.39, 5.65, 26.67], [0.11, 5.12, 28.56], [1.4, 2.41, 29.22], [1.4, 2.57, 42.63], [-0.69, 4.07, 42.73], [-4.77, 9.32, 41.53], [1.5, 4.82, 41.53], [-0.69, 4.07, 40.11], [1.4, 2.57, 40.13], [1.5, 4.82, 38.76], [-4.77, 9.33, 38.76], [1.4, 2.57, 37.4], [-0.69, 4.07, 37.4], [-4.77, 9.32, 36.05], [1.5, 4.82, 36.05], [-0.69, 4.08, 34.61], [1.39, 2.57, 34.71], [1.49, 4.83, 33.37], [-4.76, 9.32, 33.37], [1.39, 2.58, 31.97], [-0.69, 4.09, 32.01], [-4.75, 9.38, 30.69], [1.51, 4.81, 30.6], [-2.78, 5.57, 42.63], [-4.87, 7.07, 42.73], [-0.59, 6.32, 41.53], [-2.68, 7.82, 41.53], [-4.87, 7.07, 40.11], [-2.78, 5.57, 40.13], [-2.68, 7.82, 38.76], [-0.59, 6.33, 38.76], [-2.78, 5.57, 37.4], [-4.87, 7.07, 37.4], [-0.59, 6.32, 36.05], [-2.68, 7.82, 36.05], [-4.87, 7.08, 34.63], [-2.78, 5.57, 34.71], [-2.69, 7.8, 33.34], [-0.58, 6.32, 33.36], [-2.76, 5.58, 31.92], [-4.87, 7.07, 32.01], [-0.59, 6.36, 30.59], [-2.72, 7.8, 30.56], [3.7, 5.57, 42.63], [1.61, 7.07, 42.73], [-7.07, 6.32, 41.53], [-0.8, 1.82, 41.53], [1.61, 7.07, 40.11], [3.7, 5.57, 40.13], [-0.8, 1.82, 38.76], [-7.07, 6.33, 38.76], [3.7, 5.57, 37.4], [1.61, 7.07, 37.4], [-7.07, 6.32, 36.05], [-0.8, 1.82, 36.05], [1.61, 7.08, 34.59], [3.7, 5.57, 34.72], [-0.81, 1.82, 33.34], [-7.07, 6.33, 33.36], [3.71, 5.59, 31.98], [1.59, 7.08, 31.97], [-7.09, 6.27, 30.7], [-0.82, 1.8, 30.61], [-0.48, 8.57, 42.63], [-2.57, 10.07, 42.73], [-2.89, 3.32, 41.53], [-4.98, 4.82, 41.53], [-2.57, 10.07, 40.11], [-0.48, 8.57, 40.13], [-4.98, 4.82, 38.76], [-2.89, 3.32, 38.76], [-0.48, 8.57, 37.4], [-2.57, 10.07, 37.4], [-2.89, 3.32, 36.05], [-4.98, 4.82, 36.05], [-2.57, 10.07, 34.64], [-0.48, 8.57, 34.7], [-4.98, 4.82, 33.36], [-2.89, 3.32, 33.33], [-0.48, 8.58, 31.98], [-2.58, 10.05, 32.04], [-2.81, 3.43, 30.54], [-5.02, 4.8, 30.66]], "largest_force_eV_per_A": 0.027}, "notes_on_the_results": {"warnings": ["The Fermi level has reached r²SCAN's own valence band, whose carriers hold it back, so the barriers are less sure. The edges are read just behind the relaxed atoms.", "A negative barrier's size isn't reliable, since the edges were corrected after the charge had settled, and the k-mesh misses the band's extremum. It means that there is little or no barrier, and that the other is about the gap.", "The joined cell has rearranged, moving an atom of Ge in GeTe by 1.9 Å, and another search could end elsewhere.", "The crystals have begun to react or mix, and the values include that. These atoms have lost at least half of their shortest bonds to their own crystal, and are bonded to the other: 1 Ge of GeTe (from Te to Ir).", "The comparison with measurements had no search of the whole zone, and took every spin–orbit shift from r²SCAN, so it doesn't test how the edges of GeTe are found here."]}, "run_times": ["structure search with the learned potential PET-MAD and D3 (146 atoms): 256 s on 16 vCPUs (Intel Xeon).", "r²SCAN+rVV10 potentials and edges of a bulk crystal in our DFT code (2 atoms): 11 s on 16 vCPUs (AMD EPYC).", "HSE06 band edges of a bulk crystal in our DFT code (2 atoms): 11 s on 16 vCPUs (AMD EPYC).", "r²SCAN+rVV10 relaxation of a slab in our DFT code, 5 runs (66 to 146 atoms): 85 to 762 s each on 16 vCPUs (Intel Xeon).", "r²SCAN+rVV10 single point of a slab in our DFT code, 2 runs (146 atoms): 220 to 313 s each on 60 vCPUs (AMD EPYC, Intel Xeon).", "r²SCAN+rVV10 single point of a slab in our DFT code, 3 runs (66 to 80 atoms): 85 to 132 s each on 16 vCPUs (AMD EPYC, Intel Xeon).", "HSE06 band edges of GeTe, at listed points and over the zone, in our DFT code (2 atoms): 11 s on 16 vCPUs (AMD EPYC).", "HSE06 band edges of GeTe over the zone, without and with spin–orbit coupling, each started from r²SCAN, in our DFT code (2 atoms): 110 s on 16 vCPUs (Intel Xeon)."]}